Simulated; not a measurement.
{"material": "Cmcm TiSi₂(010) on P4/nmm TmOI(001)", "family": "metals on semiconductors and insulators", "design": {"substrate": "TmOI", "film": "TiSi2 Cmcm", "fit": 1}, "method": "One abrupt interface between two stoichiometric slabs in vacuum, at 0 K, with the film strained to the substrate. Indices are on the axes of each space group's standard setting. Each crystal was relaxed beforehand in r²SCAN+rVV10 in VASP. The learned potential PET-MAD ranked its faces and endings, and with D3 chose the arrangement, and but for magnetic metals and some other magnets set the film's thinning and inner displacements and each slab's far face, which DFT holds as they are. r²SCAN+rVV10 in our DFT code (PAW, 480 eV, dipole correction) relaxed up to 6 Å on each side of the interface, and the same atoms of each slab alone, for up to three pairs of endings. The values are those of the pair with the highest work of separation less the cost of its two cuts, which is the potential's less what the bare slabs gain in DFT. Band edges are those of the unstrained bulk crystals in HSE06, plus any spin–orbit shift from r²SCAN in VASP, lined up by the atoms' potentials in each slab's middle, and followed to the interface along any field there.", "check_against_measurements": {"summary": "The barriers were compared with published measurements on 249 pairs, whatever face was measured and with a pair's two barriers related by its measured gap, and were 0.45 eV off for electrons and 0.53 for holes (root mean square), with the largest misses on wide gaps. Their differences between two substrates under one metal beat predicting none, though for electrons only narrowly without the gaps of over 5 eV, but those between two metals on one substrate didn't: they were 0.44 eV off against 0.38, though 70% of those measured at 0.2 eV or more had the right sign. The works were compared with those of 62 pairs, mostly from liquid drops on ceramics or glass and then raised by 28% (the median by which the solid metals' calculated surface energies exceed their liquids' measured surface tensions), and were 0.76 J/m² too high on average, most of all on nitrides, SiC and diamond, and their differences were worse than predicting none (1.04 against 0.54 J/m²). The dipole is unchecked. Where two metals' barriers were calculated to differ by 0.65 eV or more, the measured difference was typically a third of that, so a ranking of metals is the calculation's, and may not hold in real contacts. The 25 electron barriers that were calculated at 0.6 eV or less, with 1.5 eV or more for holes, were 0.5 eV too low on average. About a fifth of the library was added after this comparison: most of its magnets, ordered alloys and semimetals, every crystal of over 24 atoms, and those with Pr, Nd or a noble gas. Eleven electron barriers with those metals, seven of them Cr's, were then 0.77 eV off, or 0.43 without Cr on BN, which was 2.2 eV too low. Three more were stopped unfinished.", "properties": {"electron barrier": {"bar": "missed, with an error in a change of substrate of 0.63 eV, against a bar of 0.40 and 1.31 for predicting no change", "least_change_taken_as_resolved": "0.65 eV"}, "hole barrier": {"bar": "missed, with an error in a change of substrate of 0.80 eV, against a bar of 0.40 and 1.71 for predicting no change", "least_change_taken_as_resolved": "0.8 eV"}}, "failed": {"a barrier's change between two metals on one substrate": "an error of 0.44 eV, against a bar of 0.40 and 0.38 for predicting no change", "work of separation": "an error in a change of 1.04 J/m², against a bar of 0.45 and 0.54 for predicting no change"}}, "known_limit": "Against measurements of liquid metals on crystals with a gap, this method's works of separation did worse than predicting no change. They are those of ideal, clean faces, and can be many times the measured ones, above all on diamond, SiC and nitrides. Where our DFT code holds a lanthanide's 4f shell in the core, it uses pslibrary's PAW files with an added f projector. That projector was set by agreement with VASP, so a repeat in VASP isn't wholly independent.", "warnings": ["The 4f electrons of Tm are held in the core, as for a trivalent atom, by pslibrary's PAW files with an added f projector that was set by agreement with VASP.", "Nothing tests how far the two crystals would react in time, or whether this interface could be grown. Other faces, endings or oxygen contents can give very different values."], "substrate": {"formula": "TmOI", "space_group": "P4/nmm", "lattice_lengths_A": [3.853, 3.853, 9.14], "face": "(001)", "cells_in_the_ending": 1, "outer_planes_before_relaxing": "I, Tm at 1.9 Å, O₂ at 3.0 Å", "on_the_relaxed_bare_face": "each element's outermost atom lies at a depth of 0.0 Å for I, 1.9 Å for Tm and 3.0 Å for O", "hse06_gap_eV": 4.01, "r2scan_rvv10_gap_without_spin_orbit_coupling_eV": 3.72, "spin_orbit_coupling_included": true, "bare_ionisation_energy_eV": 6.48, "bare_electron_affinity_eV": 2.47}, "film": {"formula": "TiSi2", "space_group": "Cmcm", "lattice_lengths_A": [3.522, 13.501, 3.563], "face": "(010)", "cells_in_the_ending": 1, "outer_planes_before_relaxing": "Ti, Si at 0.6 Å, Si at 2.2 Å, Ti at 2.8 Å", "on_the_relaxed_bare_face": "each element's outermost atom lies at a depth of 0.0 Å for Ti and 0.2 Å for Si", "note": "The lattice lengths are the unstrained crystal's, and the bare levels the strained film's.", "bare_work_function_eV": 3.73}, "fit": "5 cells of TiSi₂(010) on 4 of TmOI(001), with [10-2] along [100], in 59.4 Å² and 108 atoms; the film is strained by −2.2% and −3.3% in the plane and +1.6% along its normal", "values": {"electron_barrier_eV": 0.52, "hole_barrier_eV": 3.49, "work_of_separation_J_per_m2": 0.49, "shortest_distance_across_A": 3.13, "interface_dipole_eV": 0.74}, "standard_errors": {"work_of_separation_J_per_m2": 0.11, "electron_barrier_eV": 0.47, "hole_barrier_eV": 0.47, "interface_dipole_eV": 0.22, "shortest_distance_across_A": 0.4}, "definitions": {"electron_barrier_eV": "The substrate's conduction edge less the Fermi level.", "hole_barrier_eV": "The Fermi level less the substrate's valence edge.", "work_of_separation_J_per_m2": "The energy to part the interface into two relaxed slabs, with the film still strained.", "shortest_distance_across_A": "The shortest distance between an atom of the substrate and one of the film.", "interface_dipole_eV": "How far joining raises the film's levels against the substrate's, from where a common vacuum level puts them.", "standard_errors": "Rough allowances for tied endings, a field in a slab, charge in r²SCAN's bands or a semimetal's gap on the k-mesh. They aren't statistical, and leave out the method's own error."}, "search": ["the learned potential PET-MAD, with D3's dispersion, relaxed 30 placings of 3 pairs of endings, and has a work of separation of 0.74 J/m² for this one", "TmOI ends, before relaxing and in one cell of its face, in I, Tm at 1.9 Å, O₂ at 3.0 Å", "TiSi₂ ends, before relaxing and in one cell of its face, in Ti, Si at 0.6 Å, Si at 2.2 Å, Ti at 2.8 Å", "the potential has no spin, and was given Y in place of Tm"], "other_endings": ["in the same DFT with TiSi₂ ending in Si, Ti at 0.6 Å, Si₂ at 2.6 Å, which ranks 0.00 J/m² behind: electron barrier 1.47 eV, hole barrier 2.55 eV, dipole +0.30 eV and work of separation 0.26 J/m², with a bare work function of 4.23 eV for TiSi₂ and Si–I nearest across (its joined cell's furthest atom, of Si, moved 0.12 Å)", "in the same DFT with TiSi₂ ending in Si₂, Ti at 2.0 Å, Si at 2.6 Å, which ranks 0.22 J/m² behind: electron barrier 2.57 eV, hole barrier 1.45 eV, dipole +0.29 eV and work of separation 0.29 J/m², with a bare work function of 5.33 eV for TiSi₂ and Si–I nearest across (its joined cell's furthest atom, of Si, moved 0.33 Å)", "another pair of endings ties with the first, in this ranking or in the potential's alone, so its values could have come first"], "bonding": "shortest distance across 3.13 Å (Ti–I, the film's atom first); contacts within 1.17 times their covalent radii and 0.7 Å of both atoms' shortest: Ti–I 6.7 per nm² at 3.13–3.14 Å", "structure": {"cell_A": [[7.705, 0.0, 0.0], [0.0, 7.705, 0.0], [0.0, 0.0, 43.2]], "symbols": "I Tm O O Tm I I Tm O O Tm I I Tm O O Tm I I Tm O O Tm I I Tm O O Tm I I Tm O O Tm I I Tm O O Tm I I Tm O O Tm I Si Si Ti Si Si Ti Si Si Ti Si Si Ti Si Si Ti Si Si Ti Si Si Ti Si Si Ti Si Si Ti Si Si Ti Si Si Ti Si Si Ti Si Si Ti Si Si Ti Si Si Ti Si Si Ti Si Si Ti Si Si Ti Si Si Ti Si Si Ti", "substrate_atoms": 48, "positions_from_the_learned_potential_A": [[1.93, 7.7, 6.67], [0.0, 1.92, 8.59], [0.0, 7.7, 9.71], [1.93, 1.92, 9.71], [1.93, 0.0, 10.82], [0.0, 1.93, 12.71], [1.93, 0.0, 15.95], [0.0, 1.93, 17.82], [0.02, 0.01, 18.97], [1.94, 1.91, 18.97], [1.93, 0.0, 20.06], [0.3, 2.3, 22.1], [1.93, 3.85, 6.67], [0.0, 5.78, 8.59], [0.0, 3.85, 9.71], [1.93, 5.78, 9.71], [1.93, 3.85, 10.82], [0.0, 5.78, 12.71], [1.93, 3.85, 15.95], [7.7, 5.79, 17.82], [7.7, 3.87, 18.95], [1.92, 5.8, 18.97], [1.92, 3.85, 19.99], [7.33, 6.09, 22.12], [5.78, 7.7, 6.67], [3.85, 1.92, 8.59], [3.85, 7.7, 9.71], [5.78, 1.92, 9.71], [5.78, 0.0, 10.82], [3.85, 1.93, 12.71], [5.78, 0.0, 15.95], [3.86, 1.92, 17.82], [3.84, 7.7, 18.97], [5.79, 1.94, 18.95], [5.78, 0.0, 19.99], [4.21, 1.59, 22.12], [5.78, 3.85, 6.67], [3.85, 5.78, 8.59], [3.85, 3.85, 9.71], [5.78, 5.78, 9.71], [5.78, 3.85, 10.82], [3.85, 5.78, 12.71], [5.78, 3.85, 15.95], [3.85, 5.77, 17.82], [3.86, 3.84, 18.95], [5.77, 5.77, 18.95], [5.78, 3.86, 20.05], [3.54, 5.39, 22.12], [6.53, 2.29, 36.53], [4.22, 3.06, 36.52], [5.76, 3.83, 34.47], [4.99, 1.52, 33.95], [4.99, 5.37, 32.31], [4.22, 3.06, 31.66], [5.76, 3.84, 29.69], [4.99, 1.52, 29.67], [6.53, 2.29, 27.71], [4.24, 3.08, 26.97], [5.76, 3.83, 25.21], [3.46, 4.63, 24.96], [3.45, 0.75, 36.53], [1.14, 1.52, 36.52], [2.68, 2.29, 34.47], [1.91, 7.68, 33.95], [1.91, 3.83, 32.31], [1.14, 1.52, 31.66], [2.68, 2.3, 29.69], [1.91, 7.69, 29.67], [3.46, 0.77, 27.72], [1.14, 1.52, 27.02], [2.67, 2.31, 25.33], [0.36, 3.03, 24.96], [0.36, 6.91, 36.53], [5.76, 7.68, 36.52], [7.3, 0.75, 34.47], [6.53, 6.14, 33.95], [6.53, 2.29, 32.31], [5.76, 7.69, 31.66], [7.3, 0.75, 29.69], [6.53, 6.15, 29.67], [0.36, 6.91, 27.72], [5.76, 7.69, 27.02], [7.29, 0.74, 25.34], [4.97, 1.52, 24.96], [4.99, 5.37, 36.53], [2.68, 6.14, 36.52], [4.22, 6.91, 34.47], [3.45, 4.6, 33.95], [3.45, 0.75, 32.31], [2.68, 6.15, 31.66], [4.22, 6.92, 29.69], [3.45, 4.61, 29.67], [5.0, 5.38, 27.71], [2.68, 6.15, 27.02], [4.24, 6.92, 25.34], [1.91, 7.69, 25.05], [1.9, 3.83, 36.53], [7.3, 4.6, 36.52], [1.14, 5.37, 34.47], [0.37, 3.06, 33.95], [0.37, 6.92, 32.31], [7.3, 4.6, 31.66], [1.14, 5.37, 29.69], [0.37, 3.06, 29.67], [1.91, 3.84, 27.7], [7.29, 4.59, 26.97], [1.16, 5.35, 25.33], [6.56, 6.15, 24.96]], "relaxed_positions_A": [[1.93, 7.7, 6.67], [0.0, 1.92, 8.59], [0.0, 7.7, 9.71], [1.93, 1.92, 9.71], [1.93, 0.0, 10.82], [0.0, 1.93, 12.71], [1.93, 0.0, 15.95], [0.01, 1.93, 17.84], [0.01, 0.01, 18.91], [1.94, 1.91, 18.91], [1.92, -0.0, 19.98], [0.21, 2.22, 21.91], [1.93, 3.85, 6.67], [0.0, 5.78, 8.59], [0.0, 3.85, 9.71], [1.93, 5.78, 9.71], [1.93, 3.85, 10.82], [0.0, 5.78, 12.71], [1.93, 3.85, 15.95], [7.7, 5.79, 17.84], [7.7, 3.87, 18.89], [1.91, 5.79, 18.91], [1.92, 3.85, 19.93], [7.45, 6.03, 21.91], [5.78, 7.7, 6.67], [3.85, 1.92, 8.59], [3.85, 7.7, 9.71], [5.78, 1.92, 9.71], [5.78, 0.0, 10.82], [3.85, 1.93, 12.71], [5.78, 0.0, 15.95], [3.86, 1.92, 17.84], [3.84, 7.69, 18.91], [5.79, 1.93, 18.89], [5.78, -0.0, 19.93], [4.1, 1.67, 21.91], [5.78, 3.85, 6.67], [3.85, 5.78, 8.59], [3.85, 3.85, 9.71], [5.78, 5.78, 9.71], [5.78, 3.85, 10.82], [3.85, 5.78, 12.71], [5.78, 3.85, 15.95], [3.84, 5.77, 17.84], [3.86, 3.84, 18.89], [5.76, 5.77, 18.89], [5.78, 3.85, 19.97], [3.63, 5.48, 21.91], [6.53, 2.29, 36.57], [4.22, 3.06, 36.56], [5.76, 3.83, 34.51], [4.99, 1.52, 33.98], [4.99, 5.38, 32.34], [4.22, 3.06, 31.69], [5.76, 3.83, 29.68], [4.99, 1.52, 29.68], [6.52, 2.29, 27.69], [4.25, 3.09, 26.9], [5.76, 3.83, 25.06], [3.45, 4.64, 24.93], [3.44, 0.75, 36.57], [1.13, 1.52, 36.56], [2.68, 2.29, 34.51], [1.91, 7.68, 33.98], [1.91, 3.83, 32.34], [1.14, 1.52, 31.69], [2.68, 2.3, 29.68], [1.91, 7.69, 29.67], [3.45, 0.77, 27.69], [1.12, 1.53, 26.97], [2.66, 2.32, 25.28], [0.36, 3.03, 24.93], [0.36, 6.92, 36.57], [5.76, 7.68, 36.56], [7.3, 0.75, 34.51], [6.53, 6.14, 33.98], [6.53, 2.29, 32.34], [5.76, 7.69, 31.69], [7.3, 0.75, 29.68], [6.53, 6.15, 29.68], [0.36, 6.9, 27.69], [5.76, 7.69, 26.94], [7.28, 0.74, 25.24], [4.96, 1.53, 24.91], [4.99, 5.37, 36.57], [2.68, 6.14, 36.56], [4.22, 6.91, 34.51], [3.45, 4.6, 33.98], [3.45, 0.75, 32.34], [2.68, 6.15, 31.69], [4.22, 6.92, 29.68], [3.45, 4.6, 29.68], [5.0, 5.38, 27.69], [2.69, 6.14, 26.98], [4.24, 6.92, 25.24], [1.91, 7.69, 25.09], [1.9, 3.83, 36.57], [7.3, 4.6, 36.56], [1.14, 5.37, 34.51], [0.37, 3.06, 33.98], [0.37, 6.92, 32.34], [7.3, 4.61, 31.69], [1.14, 5.37, 29.68], [0.36, 3.06, 29.68], [1.91, 3.83, 27.68], [7.27, 4.57, 26.9], [1.15, 5.35, 25.28], [6.56, 6.14, 24.91]], "largest_force_eV_per_A": 0.066}, "notes_on_the_results": {"warnings": ["In the slab of TmOI, the elements' potentials have shifted from the bulk's by amounts that differ by 0.31 eV, and their mean places its edges."]}, "run_times": ["structure search with the learned potential PET-MAD and D3 (108 atoms): 83 s on 16 vCPUs (AMD EPYC).", "r²SCAN+rVV10 potentials and edges of a bulk crystal in our DFT code (6 atoms): 6 s on 16 vCPUs (AMD EPYC).", "HSE06 band edges of a bulk crystal in our DFT code (6 atoms): 29 s on 16 vCPUs (AMD EPYC).", "r²SCAN+rVV10 relaxation of a slab in our DFT code, 7 runs (48 to 108 atoms): 41 to 351 s each on 16 vCPUs (AMD EPYC).", "r²SCAN+rVV10 single point of a slab in our DFT code, 7 runs (48 to 108 atoms): 21 to 276 s each on 16 vCPUs (AMD EPYC, Intel Xeon)."]}